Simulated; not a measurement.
{"formula": "K2TaH7", "space_group": "C2/c", "property": "effective masses", "method": {"name": "r²SCAN without spin–orbit coupling or phonons, as the bare bands' conductivity masses, averaged over each edge's carriers at 300 K", "program": "The DFT code and BoltzTraP2 26.3.1", "known_error": "In our tests against HSE06 with spin–orbit coupling, r²SCAN's mean masses were 8% off for the electrons of 12 semiconductors and 13% off for the holes of nine, which were mostly too light."}, "notes": ["A carrier's mass is the harmonic mean over directions.", "The distance to the next band is the least at one k-point, among the states within 0.1 eV of the edge.", "Values are capped at 50 mₑ. A heavier mass is only rough, and the interpolation's noise can make it far too light.", "Coordinates of k are in the reciprocal axes of the conventional cell.", "The remaining notes are on the crystal's structure and ground state.", "The gap in r²SCAN is typically 20 to 30% too narrow, by our tests."], "values": {"electron_mass_mₑ": 1.5, "electron_masses_by_direction_mₑ": {"along c": 0.51, "along b": 17, "normal to the bc plane": "over 50"}, "electron_density_of_states_mass_mₑ": 8.8, "effective_density_of_conduction_states_at_300_K_per_cm3": 6.6e+20, "conduction_bottom_at": "zone-boundary point k = (0.5, 0.5, −0.5)", "distance_to_the_next_conduction_band_eV": 0.0, "hole_mass_mₑ": 1.7, "hole_masses_by_direction_mₑ": {"at 19° from [10−1]": 0.85, "at 20° from [101]": 2.5, "along b": 4.4}, "hole_density_of_states_mass_mₑ": 3.1, "effective_density_of_valence_states_at_300_K_per_cm3": 1.4e+20, "valence_top_at": "near k = (0.55, 0, −0.54)", "distance_to_the_next_valence_band_eV": 0.04}, "structure": {"cell": {"a": 12.596, "b": 6.335, "c": 6.619, "beta": 120.92}, "sites": [["K", "8f", 0.1702, 0.0249, 0.1382], ["Ta", "4e", 0, 0.4812, 0.25], ["H", "4e", 0, 0.19, 0.25], ["H", "8f", 0.0664, 0.3942, 0.0535], ["H", "8f", 0.1032, 0.2986, 0.7837], ["H", "8f", 0.1563, 0.3768, 0.4385]], "relaxed_in": "r²SCAN", "starting_structure": "a guess, made by putting other elements into another crystal's structure, and relaxing or resizing it with learned potentials"}, "ground_state": {"method": "r²SCAN", "program": "dft", "energy_above_hull_meV_per_atom": 0, "magnetic_order": "none"}, "notes_on_the_results": {"notes": ["Electrons, whose edge lies at the zone-boundary point k = (0.5, 0.5, −0.5): 0.51 mₑ along c, 17.2 along b and 85 normal to the bc plane, with a harmonic mean of 1.47. Their density-of-states mass, with all bands and valleys, is 8.81 mₑ. At the edge's own wavevector, the next band lies 0.03 eV higher. Among the states within 0.1 eV of the edge, that vertical distance falls to zero."]}, "run_times": {"this_property": ["r²SCAN single point with band energies, 5 runs (20 atoms, 48 k-points): from 5 s (bands at 72 k-points) to 25 s (bands at 320 k-points) on 16 vCPUs, summing to 62 s.", "r²SCAN single point with band energies, 2 runs (20 atoms, 48 k-points): 11 s (bands at 1 k-point) and 12 s (bands at 21 k-points) on 4 vCPUs (Intel Xeon).", "BoltzTraP2, band interpolation and Boltzmann transport (20 atoms, 4 bands, 597 irreducible k-points): 32 s on 4 vCPUs (AMD EPYC).", "Together these used 20 vCPU-minutes."]}}